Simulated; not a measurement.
{"property": "nucleation of a metal on a surface: a small cluster, flat against heaped", "metal": "Bi", "atoms": 4, "substrate": "Si(111), with one CH₃ on each top Si atom", "series": ["Bi clusters on Si(111), with one CH₃ on each top Si atom, by the number of atoms", "Clusters of 4 atoms on Si(111), with one CH₃ on each top Si atom, by the metal", "Clusters of 4 Bi atoms, by the substrate"], "slab": "The slab was cut from the bulk crystal, with 3 bilayers and an H-capped back. The lowest bilayer and its H are held. Its cell has 99 atoms. A cluster on top may be only metastable, and bindings can't be compared between metals here.", "method": "Plane-wave PAW DFT, with a dipole correction, a 2×2 k-mesh and 0.03 eV of Gaussian smearing, from which the energies are extrapolated to none. r²SCAN+rVV10 (cutoff 510 eV) chose the structures. PBEsol (510 eV) and rev-vdW-DF2 (510 eV) relaxed those again wherever they give a value, with no wider search. All are on r²SCAN+rVV10's lattice. HSE06+D3(BJ) (510 eV) gives single points on r²SCAN+rVV10's structures. In the DFT code each final energy had a search for lower electronic states with collinear spins, which doesn't try every magnetic order. There is no spin–orbit, zero-point or thermal term, and no vibrations were calculated. The free atom is in each method's lowest state, which needn't be the real atom's.", "search": "The learned potentials PET-MAD-S v1.6.0 and PET-OMat-S v1.0.0 (with D3) and a third one relaxed 450 random, grown and altered starts, and any that split or came within 4.3 Å of its periodic image was dropped. r²SCAN+rVV10 at 450 eV on a 1×1 k-mesh shifted off Γ began to relax 15 of their low structures, and went on with 8, of which 3 had the full settings. A potential also chose some of the relaxations' steps, but every structure here ends on DFT's own forces (at most 0.06 eV/Å, or 0.08 in the other relaxed methods).", "definitions": "A cluster is heaped if an atom sits on top of others, or stands over 1.2 Å above one and clearly further from the slab, so an upright one counts. Any other is called flat, and can be tilted, puckered or even three-dimensional. Either may be a saddle. One under which a bond of the slab has parted counts apart, as reacted. Reactions, alloying and defects weren't searched for. But for their difference, the energies are of the lower of flat and heaped, and a positive binding is a gain.", "known_errors": "This method missed our own marks against measurements. In r²SCAN+rVV10, dimers' binding on metals had a median error of 47% (0.09 eV; always guessing the measured median gives 34%), too strong in 6 of 14, with the right sign in 10 of 11 changes over 0.1 eV. Lone atoms' binding, nearly all on metals, had a median error of 26% (0.53 eV; always guessing the measured median gives 15%), too strong in 21 of 26, with the right sign in 48 of 62 changes over 0.1 eV. Whether the flat cluster of six is the lower gave the observed wetting in 50 of 59 pairs, and wrongly said 'wets' in 9 and 'does not wet' in 0, while guessing that metals alone are wetted gets 50. No nitride, silica or passivated face was among these. A search of twice the effort from another seed, on 25 random pairs of this sort, ended over 0.1 eV lower for 8 of 129 structures and as much higher for 1 (by at most 1.2 eV, or 11% of that one's binding against free atoms). It found 6 forms that the first hadn't, and missed 3. With a denser mesh (and a metal one layer thicker) or a wider sheet, the binding per atom of 12 clusters of four against free atoms moved by at most 0.09 eV (2%). Heaped less flat moved by at most 0.11 eV (10% of its mean size), but for one case whose new search missed the lowest heap, by 2.0 eV.", "energies_eV": {"heaped less flat, for the whole cluster (positive if flat is lower)": {"r²SCAN+rVV10": -1.52, "PBEsol": -1.87, "rev-vdW-DF2": -1.68, "HSE06+D3(BJ)": -1.59}, "binding per atom, against lone adatoms": {"r²SCAN+rVV10": 1.91, "PBEsol": 2.38, "rev-vdW-DF2": 2.18, "HSE06+D3(BJ)": 1.98}, "binding of the last atom, against a lone adatom": {"r²SCAN+rVV10": 3.32, "PBEsol": 4.01, "rev-vdW-DF2": 3.63}, "binding per atom, against free atoms": {"r²SCAN+rVV10": 2.07, "PBEsol": 2.43, "rev-vdW-DF2": 2.34, "HSE06+D3(BJ)": 2.22}, "binding against two clusters, of 2 and 2 atoms": {"r²SCAN+rVV10": 3.27, "PBEsol": 3.42, "rev-vdW-DF2": 2.96, "HSE06+D3(BJ)": 3.4}}, "agreement_on_the_sign": {"heaped less flat, for the whole cluster (positive if flat is lower)": "all 4 methods agree", "binding per atom, against lone adatoms": "all 4 methods agree"}, "structures_in_r²SCAN+rVV10": {"surface_cell_ang": [[11.53, 0.0], [-5.77, 9.99]], "flat": {"shape": "three-dimensional", "raised_atoms": 0, "distances_between_neighbours_ang": [2.93, 2.93, 2.93, 2.93], "each_atom's_nearest_in_the_slab_ang": ["H 3.28", "H 3.32", "H 3.85", "H 3.83"], "heights_over_the_clean_slab's_highest_atom_but_H_ang": [3.43, 3.39, 4.09, 4.13], "largest_move_of_a_slab_atom_but_H_ang": 0.03, "bader_charge_e": 0.07, "atoms'_Hirshfeld_moments_muB": [-0.7, -0.7, 0.7, 0.7], "moment_of_the_cell_muB": 0.0, "highest_filled_and_lowest_empty_level_on_the_mesh_from_the_vacuum_eV": [-4.08, -3.43], "binding_within_the_cluster_lifted_off_and_frozen_eV": 6.26, "binding_of_that_frozen_cluster_to_the_slab_eV": 0.51, "distance_to_its_periodic_image_ang": 7.5, "atoms_from_its_middle_ang": ["Bi 1.79 -0.93 -0.33", "Bi -1.78 0.92 -0.37", "Bi 0.92 1.79 0.33", "Bi -0.93 -1.78 0.37"], "nearest_slab_atoms_ang": ["H 0.64 -0.86 -3.40", "H -0.99 -0.18 -3.40", "H 2.84 -0.14 -3.38", "H -1.27 2.47 -3.37", "H -3.42 0.91 -3.38", "H 2.36 -2.42 -3.37", "H 0.41 0.89 -3.38", "H -3.20 -0.84 -3.36"]}, "heaped": {"shape": "three-dimensional", "raised_atoms": 1, "distances_between_neighbours_ang": [2.98, 2.98, 2.98, 2.98, 2.98, 2.98], "each_atom's_nearest_in_the_slab_ang": ["H 3.39", "H 5.72", "H 3.38", "H 3.38"], "heights_over_the_clean_slab's_highest_atom_but_H_ang": [3.56, 5.98, 3.55, 3.54], "largest_move_of_a_slab_atom_but_H_ang": 0.05, "bader_charge_e": 0.06, "atoms'_Hirshfeld_moments_muB": [0.0, 0.0, 0.0, 0.0], "moment_of_the_cell_muB": 0.0, "highest_filled_and_lowest_empty_level_on_the_mesh_from_the_vacuum_eV": [-4.02, -2.78], "binding_within_the_cluster_lifted_off_and_frozen_eV": 7.84, "binding_of_that_frozen_cluster_to_the_slab_eV": 0.45, "distance_to_its_periodic_image_ang": 8.6, "atoms_from_its_middle_ang": ["Bi -1.52 0.81 -0.60", "Bi 0.01 0.00 1.83", "Bi 0.05 -1.72 -0.61", "Bi 1.46 0.90 -0.62"], "nearest_slab_atoms_ang": ["H 0.35 0.95 -3.81", "H 0.62 -0.79 -3.81", "H -1.02 -0.16 -3.81", "H 2.81 -0.13 -3.77", "H -1.32 2.50 -3.77", "H -1.54 -2.39 -3.77", "H 2.51 2.49 -3.78", "H 0.88 -3.45 -3.78", "H -3.46 0.95 -3.77"]}}, "states_in_HSE06+D3(BJ)": {"flat": {"moment_of_the_cell_muB": 0.0, "highest_filled_and_lowest_empty_level_on_the_mesh_from_the_vacuum_eV": [-4.35, -3.32]}, "heaped": {"moment_of_the_cell_muB": 0.0, "highest_filled_and_lowest_empty_level_on_the_mesh_from_the_vacuum_eV": [-4.3, -2.63]}, "clean slab": {"band_edges_from_the_vacuum_on_a_3x3_mesh_through_Gamma_eV": [-4.23, -2.56]}, "D3's_part_of_heaped_less_flat_which_can_jump_with_coordination_eV": 0.12}, "lone_adatom": {"binding_against_the_free_atom_eV": {"r²SCAN+rVV10": 0.16, "PBEsol": 0.05, "rev-vdW-DF2": 0.16, "HSE06+D3(BJ)": 0.24}, "in_r²SCAN+rVV10": {"each_atom's_nearest_in_the_slab_ang": ["H 3.44"], "heights_over_the_clean_slab's_highest_atom_but_H_ang": [3.46], "largest_move_of_a_slab_atom_but_H_ang": 0.01, "bader_charge_e": 0.03, "atoms'_Hirshfeld_moments_muB": [2.8], "moment_of_the_cell_muB": 3.0, "highest_filled_and_lowest_empty_level_on_the_mesh_from_the_vacuum_eV": [-4.03, -2.8]}}, "free_atom's_unpaired_electrons": {"r²SCAN+rVV10": 3.0, "PBEsol": 3.0, "rev-vdW-DF2": 3.0, "HSE06+D3(BJ)": 3.0}, "clean_slab_in_r²SCAN+rVV10": {"band_edges_from_the_vacuum_on_a_3x3_mesh_through_Gamma_eV": [-3.96, -2.72]}, "other_runs": "Those of the lone adatom, the clean slab and the other references are in this pair's record of two atoms, and each smaller cluster's in its own.", "run_times": ["relaxations with a learned potential, and not DFT, 5 runs (103 atoms): 1 to 18 s each on one shared H100.", "search for a cluster's structures on the learned potential PET-MAD-S v1.6.0 (103 atoms): 659 s on 8 vCPUs (AMD EPYC).", "search for a cluster's structures on the learned potential PET-OMat-S v1.0.0 (103 atoms): 920 s on 8 vCPUs (AMD EPYC).", "r²SCAN+rVV10 points of a first look at a cluster, in the DFT code, 4 runs (103 atoms): 71 to 202 s each on 8 vCPUs (AMD EPYC, Intel Xeon).", "r²SCAN+rVV10 points of a first look at a cluster (first steps chosen on PET-MAD-S v1.6.0, corrected to them), in the DFT code, 8 runs (103 atoms): 86 to 206 s each on 8 vCPUs (AMD EPYC, AMD EPYC 9755, Intel Xeon).", "r²SCAN+rVV10 points of a first look at a cluster (first steps chosen on PET-OMat-S v1.0.0, corrected to them), in the DFT code, 3 runs (103 atoms): 88 to 230 s each on 8 vCPUs (AMD EPYC 9755, Intel Xeon).", "r²SCAN+rVV10 points that relax a cluster (first steps chosen on PET-OMat-S v1.0.0, corrected to them), in the DFT code (103 atoms): 265 s on 8 vCPUs (Intel Xeon).", "r²SCAN+rVV10 points that relax a cluster, in the DFT code, 2 runs (103 atoms): 21 to 34 s each on 8 vCPUs (AMD EPYC, Intel Xeon).", "r²SCAN+rVV10 points that relax a cluster (first steps chosen on PET-MAD-S v1.6.0, corrected to them), in the DFT code (103 atoms): 33 s on 8 vCPUs (Intel Xeon).", "r²SCAN+rVV10 points that relax a cluster, with the search for lower states, in the DFT code, 3 runs (103 atoms): 255 to 692 s each on 16 vCPUs (AMD EPYC, Intel Xeon).", "PBEsol points that relax a cluster, with the search for lower states, in the DFT code, 2 runs (103 atoms): 159 to 189 s each on 16 vCPUs (AMD EPYC, Intel Xeon).", "rev-vdW-DF2 points that relax a cluster, with the search for lower states, in the DFT code, 2 runs (103 atoms): 162 to 185 s each on 16 vCPUs (AMD EPYC, Intel Xeon).", "HSE06+D3(BJ) single point of a cluster on its slab, with the search for lower states, in the DFT code, 2 runs (103 atoms): 35 to 47 s each on one H100.", "r²SCAN+rVV10 single points of a cluster lifted off its slab, with the search for lower states, in the DFT code, 2 runs (4 atoms): 115 to 154 s each on 8 vCPUs (AMD EPYC 9755)."]}